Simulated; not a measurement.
{"series": "Ordered monolayers: C–H* + R–CH=CH₂ → C–CH₂CH₂R*; diamond(111), with one H on each top C atom; 5.21 molecules per nm²", "what_changes": "the tail", "about": "These values are gathered from the members' own records, and the series may have further members that aren't given here. A pair of members is compared in the methods that have both. The methods disagree on it if two put it in opposite orders, each by more than any stated margin, and it's otherwise too close to tell if one is within that margin. Signs are counted likewise. A percentage is null where the mean size is within the margin. Agreement between methods doesn't show that they're right.", "quantities": [{"quantity": "the energy of the equation, per molecule, in eV", "methods_and_checks": ["Plane-wave PAW DFT in VASP 6.6.1, at 0 K with no vibrations. rev-vdW-DF2 relaxed the structures, and r²SCAN+rVV10, optB88-vdW and BEEF-vdW are single points on those. These calculations missed our marks against measured monolayers, as their changes of work function are off by 69 to 87%, mostly too negative, and their energies are unchecked. A second, harder search of 55 random layers found a packing over 0.1 eV lower for 3 of them, by up to 0.3 eV (16%). It moved their changes of work function, which depend strongly on the packing, by about 0.14 eV (12%) on average, and by up to 1.6 eV."], "members": [{"member": "R = butyl", "rev-vdW-DF2": -0.63, "r²SCAN+rVV10": -0.7, "optB88-vdW": -0.75, "BEEF-vdW": -0.18}, {"member": "R = phenyl", "note": "This layer is overcrowded: in rev-vdW-DF2 that of 4.56 per nm², at -0.65 eV a molecule, is lower even per area.", "rev-vdW-DF2": -0.24, "r²SCAN+rVV10": -0.35, "optB88-vdW": -0.37, "BEEF-vdW": 0.43}, {"member": "R = octyl", "rev-vdW-DF2": -0.95, "r²SCAN+rVV10": -1.03, "optB88-vdW": -1.22, "BEEF-vdW": -0.43}, {"member": "R = dodecyl", "rev-vdW-DF2": -1.29, "r²SCAN+rVV10": -1.38, "optB88-vdW": -1.71, "BEEF-vdW": -0.7}, {"member": "R = octadecyl", "rev-vdW-DF2": -1.82, "r²SCAN+rVV10": -1.91, "optB88-vdW": -2.45, "BEEF-vdW": -1.11}], "agreement": {"margin": 0.1, "all methods": {"on_each_member's_sign": {"agree": 4, "disagree": 1}, "on_each_pair's_order": {"agree": 10, "disagree": 0}}, "r²SCAN+rVV10 against rev-vdW-DF2": {"on_each_member's_sign": {"agree": 5, "disagree": 0}, "on_each_pair's_order": {"agree": 10, "disagree": 0}, "mean_difference": -0.088, "mean_absolute_difference_as_percent_of_the_mean_size": 8.9, "mean_absolute_difference_in_changes_between_members_as_percent_of_their_mean_size": 2.4}, "optB88-vdW against rev-vdW-DF2": {"on_each_member's_sign": {"agree": 5, "disagree": 0}, "on_each_pair's_order": {"agree": 10, "disagree": 0}, "mean_difference": -0.314, "mean_absolute_difference_as_percent_of_the_mean_size": 31.8, "mean_absolute_difference_in_changes_between_members_as_percent_of_their_mean_size": 34.3}, "BEEF-vdW against rev-vdW-DF2": {"on_each_member's_sign": {"agree": 4, "disagree": 1}, "on_each_pair's_order": {"agree": 10, "disagree": 0}, "mean_difference": 0.588, "mean_absolute_difference_as_percent_of_the_mean_size": 59.6, "mean_absolute_difference_in_changes_between_members_as_percent_of_their_mean_size": 17.5}}}, {"quantity": "the change of work function, in eV", "methods_and_checks": ["Plane-wave PAW DFT in VASP 6.6.1, at 0 K with no vibrations. rev-vdW-DF2 relaxed the structures, and r²SCAN+rVV10, optB88-vdW and BEEF-vdW are single points on those. These calculations missed our marks against measured monolayers, as their changes of work function are off by 69 to 87%, mostly too negative, and their energies are unchecked. A second, harder search of 55 random layers found a packing over 0.1 eV lower for 3 of them, by up to 0.3 eV (16%). It moved their changes of work function, which depend strongly on the packing, by about 0.14 eV (12%) on average, and by up to 1.6 eV."], "members": [{"member": "R = butyl", "rev-vdW-DF2": -0.46, "r²SCAN+rVV10": -0.42, "optB88-vdW": -0.44, "BEEF-vdW": -0.43}, {"member": "R = phenyl", "note": "This layer is overcrowded: in rev-vdW-DF2 that of 4.56 per nm², at -0.65 eV a molecule, is lower even per area.", "rev-vdW-DF2": -0.31, "r²SCAN+rVV10": -0.26, "optB88-vdW": -0.29, "BEEF-vdW": -0.29}, {"member": "R = octyl", "rev-vdW-DF2": -0.43, "r²SCAN+rVV10": -0.38, "optB88-vdW": -0.4, "BEEF-vdW": -0.4}, {"member": "R = dodecyl", "rev-vdW-DF2": -0.46, "r²SCAN+rVV10": -0.41, "optB88-vdW": -0.43, "BEEF-vdW": -0.43}, {"member": "R = octadecyl", "rev-vdW-DF2": -0.46, "r²SCAN+rVV10": -0.42, "optB88-vdW": -0.44, "BEEF-vdW": -0.43}], "agreement": {"margin": 0.3, "all methods": {"on_each_member's_sign": {"agree": 4, "disagree": 0, "too_close_to_tell": 1}, "on_each_pair's_order": {"agree": 0, "disagree": 0, "too_close_to_tell": 10}}, "r²SCAN+rVV10 against rev-vdW-DF2": {"on_each_member's_sign": {"agree": 4, "disagree": 0, "too_close_to_tell": 1}, "on_each_pair's_order": {"agree": 0, "disagree": 0, "too_close_to_tell": 10}, "mean_difference": 0.046, "mean_absolute_difference_as_percent_of_the_mean_size": 10.8, "mean_absolute_difference_in_changes_between_members_as_percent_of_their_mean_size": null}, "optB88-vdW against rev-vdW-DF2": {"on_each_member's_sign": {"agree": 4, "disagree": 0, "too_close_to_tell": 1}, "on_each_pair's_order": {"agree": 0, "disagree": 0, "too_close_to_tell": 10}, "mean_difference": 0.024, "mean_absolute_difference_as_percent_of_the_mean_size": 5.7, "mean_absolute_difference_in_changes_between_members_as_percent_of_their_mean_size": null}, "BEEF-vdW against rev-vdW-DF2": {"on_each_member's_sign": {"agree": 4, "disagree": 0, "too_close_to_tell": 1}, "on_each_pair's_order": {"agree": 0, "disagree": 0, "too_close_to_tell": 10}, "mean_difference": 0.028, "mean_absolute_difference_as_percent_of_the_mean_size": 6.6, "mean_absolute_difference_in_changes_between_members_as_percent_of_their_mean_size": null}}}]}